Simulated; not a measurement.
{"subject": "Diffusion of Ta along the coincidence interface of Ru(0001) with Ta-terminated WC-type TaN(0001)", "series": ["Solutes and the host's own atoms diffusing along the coincidence interface of Ru(0001) with Ta-terminated WC-type TaN(0001), in which the moving element changes", "Diffusion of Ta along interfaces of Ru (hcp), in which the liner or cap changes"], "method": "Plane-wave PAW r²SCAN, at a cutoff of 510 eV, with no spin–orbit coupling, zero-point energy, tunnelling or entropy. The periodic cell has 187 sites and one defect, 10.8 Å from its images. Its size is fixed, as are the atoms at its second interface, 13.0 Å away through the Ru and 10.9 Å on the other side. The perfect crystal's cell has 96 sites, and meshes that are about as dense. A learned potential proposed the defect's forms and the hops between them, some of several atoms at once, from 4.5 Å into the Ru, where heights are negative, to 1.0 Å beyond the interface. The guest wasn't tried on the sites of the TaN or inside that, where it may lie lower. An optimiser of ours then relaxed on r²SCAN's forces the forms that might be lowest, and the forms and saddles of the lowest routes, aiming at 0.03 eV/Å, on 4 k-points and with a Gaussian smearing of 0.25 eV. Those runs had no spin. It passed by those of the host's hops that the potential, corrected by the case's DFT results, put about 0.3 eV or more under their route's top. Hops in which atoms pass from site to site in a ring round the cell were left out. Each relaxed hop was traced from end to end, in steps that move no atom by more than about 1 Å, so a short one may have no points but its ends and its top. No frequencies were calculated. Each energy is a single point on 25 k-points, with a search for lower electronic states, extrapolated from a smearing of 0.15 eV. There the program solves a few k-points and interpolates to the rest, and the search's trials take a coarser mesh. The other methods are such single points on r²SCAN's deciding structures, on 25 k-points, scaled to their own volume of Ru: PBEsol (480 eV, lengths × 0.9954) and RPBE (480 eV, lengths × 1.0116). Lengths, charges and moments are r²SCAN's. A route is a chain of hops that carries Ta on without end, at least partly along the named direction, and its migration barrier is its highest point over that defect's lowest form. A guest and its vacancy or extra atom travel together, within about half the cell's width, so routes on which they part are left out. Each activation energy counts from the lowest state in its own cell, so where the interface binds the mover it can have a higher one than the crystal and still carry more. An activation energy adds the cost of forming that defect from the lowest state of Ta in the same cell, with the host's atoms taken from or given to the perfect crystal.", "known_errors": "In random cases without a gap, a second search, twice as hard and on another potential, changed the easiest direction's value by 0.03 eV on average (2% of the mean value), and by over 0.1 eV in 4 of 32, and the other direction's by 0.02 eV on average (1% of the mean value), and by over 0.1 eV in 3 of 32. In tests, mostly of metals' grain boundaries, a new search in a cell of about twice the area changed the easiest direction's value by 0.15 eV on average (8% of the mean value), and by over 0.1 eV in 7 of 12, and the other direction's by 0.13 eV on average (6% of the mean value), and by over 0.1 eV in 3 of 11. One ordered boundary or interface at 0 K isn't a real one, which is more disordered and has many routes.", "lab_check": "This sort missed its lab check, of activation energies along wires' interfaces. Differences between liners or caps were off by 0.39 eV, or 128% of their measured size. Real liners and caps are often amorphous, and ours are crystals.", "clean_interface": {"method": "r²SCAN", "surface_cells_of_wire_and_partner": [16, 13], "angle_between_their_shortest_lattice_vectors_deg": 13.9, "wire_strain_percent": 0, "partner_principal_strains_percent": [2.2, 2.2], "wire_thickness_A": 13.0, "partner_thickness_A": 10.9, "wire_atoms_in_a_full_layer": 16, "wire_atoms_added_at_the_interface": 0, "wires_outer_layers": [{"atoms": 16, "spacing_from_the_partners_first_layer_A": 2.29}], "pairs_across_the_interface": {"Ru-N": {"shortest_A": 3.73}, "Ru-Ta": {"shortest_A": 2.5, "within_3.79_A": {"pairs_per_nm2": 53.3, "mean_A": 3.03}}}, "work_of_separation_J_m2": 5.61, "work_of_parting_one_layer_within_the_wire_J_m2": 4.87, "found_by": "learned potentials' searches over translations and the number of the wire's atoms, with the lowest forms relaxed in r²SCAN. The orientation and termination were chosen, and the interface was kept sharp."}, "doubts": ["Some of these results are doubtful; see the notes after them."], "in_the_perfect_crystal": [{"defect": "Ta on a site", "searched": {"PET-MAD": {"starts": 5, "forms": 1}, "r²SCAN": {"forms": 1}}, "forms": [{"form": "A", "Ta": {"neighbours_A": {"Ru": [2.68, 2.68, 2.68, 2.68, 2.68, 2.68, 2.74, 2.74, 2.74, 2.74, 2.74, 2.74]}, "next_atom_beyond_those_A": 3.78, "Voronoi_volume_A3": 14.0, "from_the_nearest_Ru_site_A": 0.0, "Bader_charge_e": 1.4}, "over_the_lowest_form_eV": {"r²SCAN": 0.0}}], "lowest_form_over_the_lowest_state_of_Ta_here_eV": {"r²SCAN": 0.0, "PBEsol": 0.0, "RPBE": 0.0}}, {"defect": "Ta in place of Ru, with one Ru vacancy", "searched": {"PET-MAD": {"starts": 40, "forms": 14, "paths": 50}, "r²SCAN": {"forms": 7, "paths": 3, "further_tops_looked_at": 2}}, "forms": [{"form": "A", "Ta": {"neighbours_A": {"Ru": [2.63, 2.63, 2.66, 2.66, 2.73, 2.74, 2.74, 2.75, 2.75, 2.79, 2.79]}, "next_atom_beyond_those_A": 3.68, "Voronoi_volume_A3": 15.4, "from_the_nearest_Ru_site_A": 0.13, "Bader_charge_e": 1.39}, "emptiest_Ru_site_before_it_was_emptied": {"neighbours_A": {"Ru": [2.64, 2.64, 2.64, 2.64, 2.64, 2.64, 2.7, 2.7, 2.7, 2.7, 2.7, 2.7]}, "next_atom_beyond_those_A": 3.78, "Voronoi_volume_A3": 13.5}, "nearest_atom_to_that_site_now_A": 2.51, "Ta_to_that_A": 2.51, "over_the_lowest_form_eV": {"r²SCAN": 0.0}}, {"form": "B", "Ta": {"neighbours_A": {"Ru": [2.67, 2.67, 2.68, 2.69, 2.69, 2.71, 2.71, 2.73, 2.73, 2.74, 2.75, 2.75]}, "next_atom_beyond_those_A": 3.75, "Voronoi_volume_A3": 14.1, "from_the_nearest_Ru_site_A": 0.03, "Bader_charge_e": 1.41}, "emptiest_Ru_site_before_it_was_emptied": {"neighbours_A": {"Ru": [2.64, 2.64, 2.64, 2.64, 2.64, 2.64, 2.7, 2.7, 2.7, 2.7, 2.7, 2.7]}, "next_atom_beyond_those_A": 3.78, "Voronoi_volume_A3": 13.5}, "nearest_atom_to_that_site_now_A": 2.56, "Ta_to_that_A": 5.02, "over_the_lowest_form_eV": {"r²SCAN": 0.03}}, {"form": "C", "Ta": {"neighbours_A": {"Ru": [2.64, 2.64, 2.67, 2.68, 2.68, 2.71, 2.72, 2.72, 2.77, 2.79, 2.86]}, "next_atom_beyond_those_A": 3.66, "Voronoi_volume_A3": 15.4, "from_the_nearest_Ru_site_A": 0.12, "Bader_charge_e": 1.38}, "emptiest_Ru_site_before_it_was_emptied": {"neighbours_A": {"Ru": [2.64, 2.64, 2.64, 2.64, 2.64, 2.64, 2.7, 2.7, 2.7, 2.7, 2.7, 2.7]}, "next_atom_beyond_those_A": 3.78, "Voronoi_volume_A3": 13.5}, "nearest_atom_to_that_site_now_A": 2.59, "Ta_to_that_A": 2.59, "over_the_lowest_form_eV": {"r²SCAN": 0.07}}, {"form": "D", "Ta": {"neighbours_A": {"Ru": [2.67, 2.67, 2.67, 2.67, 2.68, 2.68, 2.73, 2.73, 2.74, 2.74, 2.76, 2.76]}, "next_atom_beyond_those_A": 3.77, "Voronoi_volume_A3": 14.0, "from_the_nearest_Ru_site_A": 0.0, "Bader_charge_e": 1.42}, "emptiest_Ru_site_before_it_was_emptied": {"neighbours_A": {"Ru": [2.64, 2.64, 2.64, 2.64, 2.64, 2.64, 2.7, 2.7, 2.7, 2.7, 2.7, 2.7]}, "next_atom_beyond_those_A": 3.78, "Voronoi_volume_A3": 13.5}, "nearest_atom_to_that_site_now_A": 2.61, "Ta_to_that_A": 5.41, "over_the_lowest_form_eV": {"r²SCAN": 0.09}}, {"form": "E", "Ta": {"neighbours_A": {"Ru": [2.67, 2.67, 2.68, 2.68, 2.68, 2.68, 2.73, 2.73, 2.74, 2.74, 2.75, 2.75]}, "next_atom_beyond_those_A": 3.77, "Voronoi_volume_A3": 14.0, "from_the_nearest_Ru_site_A": 0.0, "Bader_charge_e": 1.4}, "emptiest_Ru_site_before_it_was_emptied": {"neighbours_A": {"Ru": [2.64, 2.64, 2.64, 2.64, 2.64, 2.64, 2.7, 2.7, 2.7, 2.7, 2.7, 2.7]}, "next_atom_beyond_those_A": 3.78, "Voronoi_volume_A3": 13.5}, "nearest_atom_to_that_site_now_A": 2.61, "Ta_to_that_A": 4.68, "over_the_lowest_form_eV": {"r²SCAN": 0.14}}], "lowest_form_over_the_lowest_state_of_Ta_here_eV": {"r²SCAN": 2.72, "PBEsol": 2.93, "RPBE": 2.57}, "main_hops": [{"hop": 1, "between_forms": ["C", "C"], "atoms_that_move_A": [["Ta", 2.47]], "Ta_at_the_top": {"neighbours_A": {"Ru": [2.44, 2.48, 2.48, 2.52, 2.89, 2.89, 2.89, 2.89]}, "next_atom_beyond_those_A": 3.5, "Voronoi_volume_A3": 17.3, "Bader_charge_e": 1.38}, "top_over_its_two_ends_eV": {"r²SCAN": [1.54, 1.54]}, "top_over_the_lowest_form_eV": {"r²SCAN": 1.62}}, {"hop": 2, "between_forms": ["one that isn't listed", "C"], "atoms_that_move_A": [["Ru", 2.66]], "Ru_at_the_top": {"neighbours_A": {"Ru": [2.4, 2.45, 2.45, 2.54, 2.8, 2.8, 2.86, 2.86]}, "next_atom_beyond_those_A": 3.42, "Voronoi_volume_A3": 16.8, "Bader_charge_e": 0.07}, "top_over_the_lowest_form_eV": {"r²SCAN": 2.32}}, {"hop": 3, "between_forms": ["E", "C"], "atoms_that_move_A": [["Ru", 2.64]], "Ru_at_the_top": {"neighbours_A": {"Ru": [2.39, 2.44, 2.44, 2.55, 2.81, 2.81, 2.82, 2.82]}, "next_atom_beyond_those_A": 3.47, "Voronoi_volume_A3": 16.8, "Bader_charge_e": 0.07}, "top_over_its_two_ends_eV": {"r²SCAN": [2.23, 2.3]}, "top_over_the_lowest_form_eV": {"r²SCAN": 2.37}}], "lowest_route_in_any_direction": {"hops_in_a_repeat": 6, "repeat_A": 2.7, "highest_hop": 3, "migration_barrier_eV": {"r²SCAN": 2.37, "PBEsol": 2.44, "RPBE": 2.18}}}, {"defect": "Ta as an interstitial, or on a site beside an interstitial Ru atom", "not_calculated": "The learned potential put this defect's forms, and any routes that it found, over 1 eV above another's."}], "at_the_interface": [{"defect": "Ta on a site", "searched": {"PET-MAD": {"starts": 28, "forms": 12}, "r²SCAN": {"forms": 5}}, "forms": [{"form": "A", "Ta": {"height_A": -3.21, "neighbours_A": {"Ru": [2.62, 2.69, 2.7, 2.71, 2.71, 2.72, 2.72, 2.73, 2.73, 2.74, 2.76, 2.77]}, "next_atom_beyond_those_A": 3.63, "Voronoi_volume_A3": 14.2, "from_the_nearest_Ru_site_A": 0.06, "Bader_charge_e": 1.41}, "over_the_lowest_form_eV": {"r²SCAN": 0.0}}, {"form": "B", "Ta": {"height_A": -3.21, "neighbours_A": {"Ru": [2.64, 2.69, 2.7, 2.71, 2.71, 2.72, 2.72, 2.73, 2.73, 2.73, 2.73, 2.73]}, "next_atom_beyond_those_A": 3.73, "Voronoi_volume_A3": 14.1, "from_the_nearest_Ru_site_A": 0.06, "Bader_charge_e": 1.41}, "over_the_lowest_form_eV": {"r²SCAN": 0.02}}], "lowest_form_over_the_lowest_state_of_Ta_here_eV": {"r²SCAN": 0.0, "PBEsol": 0.0, "RPBE": 0.0}}, {"defect": "Ta in place of Ru, with one Ru vacancy", "searched": {"PET-MAD": {"starts": 292, "forms": 284, "paths": 576}, "r²SCAN": {"forms": 24, "paths": 14, "further_tops_looked_at": 13}}, "forms": [{"form": "A", "Ta": {"height_A": -3.21, "neighbours_A": {"Ru": [2.63, 2.69, 2.7, 2.71, 2.71, 2.73, 2.73, 2.74, 2.75, 2.75, 2.76, 2.77]}, "next_atom_beyond_those_A": 3.56, "Voronoi_volume_A3": 14.3, "from_the_nearest_Ru_site_A": 0.1, "Bader_charge_e": 1.41}, "emptiest_Ru_site_before_it_was_emptied": {"height_A": -1.25, "neighbours_A": {"Ta": [2.5], "Ru": [2.56, 2.6, 2.63, 2.64, 2.64, 2.64, 2.71, 2.73, 2.79]}, "next_atom_beyond_those_A": 3.45, "Voronoi_volume_A3": 14.2}, "nearest_atom_to_that_site_now_A": 2.28, "Ta_to_that_A": 4.69, "over_the_lowest_form_eV": {"r²SCAN": 0.0}}, {"form": "B", "Ta": {"height_A": -3.2, "neighbours_A": {"Ru": [2.63, 2.68, 2.71, 2.71, 2.71, 2.72, 2.72, 2.73, 2.73, 2.76, 2.77, 2.81]}, "next_atom_beyond_those_A": 3.64, "Voronoi_volume_A3": 14.3, "from_the_nearest_Ru_site_A": 0.09, "Bader_charge_e": 1.41}, "emptiest_Ru_site_before_it_was_emptied": {"height_A": -1.25, "neighbours_A": {"Ta": [2.5], "Ru": [2.56, 2.6, 2.63, 2.64, 2.64, 2.64, 2.71, 2.73, 2.79]}, "next_atom_beyond_those_A": 3.45, "Voronoi_volume_A3": 14.2}, "nearest_atom_to_that_site_now_A": 2.28, "Ta_to_that_A": 4.54, "over_the_lowest_form_eV": {"r²SCAN": 0.04}}, {"form": "C", "Ta": {"height_A": -3.24, "neighbours_A": {"Ru": [2.64, 2.66, 2.67, 2.68, 2.71, 2.72, 2.73, 2.74, 2.74, 2.75, 2.77, 2.82]}, "next_atom_beyond_those_A": 3.55, "Voronoi_volume_A3": 14.2, "from_the_nearest_Ru_site_A": 0.1, "Bader_charge_e": 1.41}, "emptiest_Ru_site_before_it_was_emptied": {"height_A": -1.25, "neighbours_A": {"Ta": [2.5], "Ru": [2.56, 2.6, 2.63, 2.64, 2.64, 2.64, 2.71, 2.73, 2.79]}, "next_atom_beyond_those_A": 3.45, "Voronoi_volume_A3": 14.2}, "nearest_atom_to_that_site_now_A": 2.28, "Ta_to_that_A": 4.53, "over_the_lowest_form_eV": {"r²SCAN": 0.05}}, {"form": "D", "Ta": {"height_A": -3.21, "neighbours_A": {"Ru": [2.67, 2.67, 2.69, 2.69, 2.69, 2.7, 2.74, 2.74, 2.77, 2.8, 2.93]}, "next_atom_beyond_those_A": 3.57, "Voronoi_volume_A3": 15.7, "from_the_nearest_Ru_site_A": 0.18, "Bader_charge_e": 1.38}, "emptiest_Ru_site_before_it_was_emptied": {"height_A": -3.27, "neighbours_A": {"Ru": [2.62, 2.63, 2.64, 2.65, 2.65, 2.65, 2.66, 2.69, 2.7, 2.7, 2.74, 2.74]}, "next_atom_beyond_those_A": 3.74, "Voronoi_volume_A3": 13.5}, "nearest_atom_to_that_site_now_A": 2.39, "Ta_to_that_A": 2.53, "over_the_lowest_form_eV": {"r²SCAN": 1.36}}, {"form": "E", "Ta": {"height_A": -3.22, "neighbours_A": {"Ru": [2.66, 2.68, 2.68, 2.68, 2.7, 2.71, 2.71, 2.74, 2.79, 2.81, 2.82]}, "next_atom_beyond_those_A": 3.7, "Voronoi_volume_A3": 15.5, "from_the_nearest_Ru_site_A": 0.09, "Bader_charge_e": 1.38}, "emptiest_Ru_site_before_it_was_emptied": {"height_A": -3.27, "neighbours_A": {"Ru": [2.62, 2.63, 2.64, 2.65, 2.65, 2.65, 2.66, 2.69, 2.7, 2.7, 2.74, 2.74]}, "next_atom_beyond_those_A": 3.74, "Voronoi_volume_A3": 13.5}, "nearest_atom_to_that_site_now_A": 2.4, "Ta_to_that_A": 2.64, "over_the_lowest_form_eV": {"r²SCAN": 1.46}}], "lowest_form_over_the_lowest_state_of_Ta_here_eV": {"r²SCAN": 1.35, "PBEsol": 1.52, "RPBE": 1.31}, "main_hops": [{"hop": 1, "between_forms": ["one that isn't listed", "one that isn't listed"], "atoms_that_move_A": [["Ru", 2.28]], "Ru_at_the_top": {"height_A": -2.26, "neighbours_A": {"Ru": [2.42, 2.49, 2.5], "Ta": [2.5]}, "next_atom_beyond_those_A": 2.76, "Voronoi_volume_A3": 16.8, "Bader_charge_e": -0.22}, "top_over_the_lowest_form_eV": {"r²SCAN": 2.5}}, {"hop": 2, "between_forms": ["D", "E"], "atoms_that_move_A": [["Ta", 2.46]], "Ta_at_the_top": {"height_A": -3.14, "neighbours_A": {"Ru": [2.42, 2.54, 2.55, 2.55, 2.79, 2.89, 2.93, 3.0]}, "next_atom_beyond_those_A": 3.16, "Voronoi_volume_A3": 17.2, "Bader_charge_e": 1.37}, "top_over_its_two_ends_eV": {"r²SCAN": [1.16, 1.06]}, "top_over_the_lowest_form_eV": {"r²SCAN": 2.52}}, {"hop": 3, "between_forms": ["one that isn't listed", "one that isn't listed"], "atoms_that_move_A": [["Ru", 3.0]], "Ru_at_the_top": {"height_A": -0.97, "neighbours_A": {"Ta": [2.43, 2.48], "Ru": [2.47, 2.51]}, "next_atom_beyond_those_A": 2.87, "Voronoi_volume_A3": 17.1, "Bader_charge_e": -0.58}, "top_over_the_lowest_form_eV": {"r²SCAN": 2.53}}, {"hop": 4, "between_forms": ["one that isn't listed", "one that isn't listed"], "atoms_that_move_A": [["Ru", 2.84]], "Ru_at_the_top": {"height_A": -1.01, "neighbours_A": {"Ru": [2.44, 2.47, 2.5], "Ta": [2.45]}, "next_atom_beyond_those_A": 2.87, "Voronoi_volume_A3": 17.1, "Bader_charge_e": -0.41}, "top_over_the_lowest_form_eV": {"r²SCAN": 2.54}}], "lowest_route_along_[2-1-10]": {"hops_in_a_repeat": 25, "repeat_A": {"[2-1-10]": 10.82, "[01-10]": 0.0}, "highest_hop": 4, "migration_barrier_eV": {"r²SCAN": 2.54, "PBEsol": 2.64, "RPBE": 2.35}}, "lowest_route_along_[01-10]": {"hops_in_a_repeat": 25, "repeat_A": {"[2-1-10]": 5.41, "[01-10]": 9.37}, "highest_hop": 4, "migration_barrier_eV": {"r²SCAN": 2.54, "PBEsol": 2.64, "RPBE": 2.35}}}, {"defect": "Ta as an interstitial, or on a site beside an interstitial Ru atom", "not_calculated": "The learned potential put this defect's forms, and any routes that it found, over 1 eV above another's."}], "result": {"in the perfect crystal": {"carried_in_r²SCAN_by": "Ta in place of Ru, with one Ru vacancy", "activation_energy_eV": {"r²SCAN": 5.1, "PBEsol": 5.36, "RPBE": 4.75}}, "along [2-1-10]": {"carried_in_r²SCAN_by": "Ta in place of Ru, with one Ru vacancy", "activation_energy_eV": {"r²SCAN": 3.89, "PBEsol": 4.16, "RPBE": 3.66}}, "along [01-10]": {"carried_in_r²SCAN_by": "Ta in place of Ru, with one Ru vacancy", "activation_energy_eV": {"r²SCAN": 3.89, "PBEsol": 4.16, "RPBE": 3.66}}, "segregation_energy_eV_negative_if_bound": {"r²SCAN": -0.21, "PBEsol": -0.21, "RPBE": -0.2}, "easiest_top_over_the_lowest_state_in_the_perfect_crystal_eV": {"r²SCAN": 3.68, "PBEsol": 3.94, "RPBE": 3.46}, "easiest_direction_less_the_perfect_crystal_eV": {"r²SCAN": -1.2, "PBEsol": -1.2, "RPBE": -1.09}, "agreement": "The methods agree on the sign. In r²SCAN, PBEsol and RPBE the activation energy is lower along the interface. They span 0.11 eV, or 9% of the largest.", "with_the_segregation_energy_counted": {"about": "That difference plus the segregation energy is the change in the activation energy of the flux of Ta, while it's dilute and in equilibrium with the perfect crystal. A strongly bound one soon fills its sites, and then gains less.", "easiest_direction_less_the_perfect_crystal_eV": {"r²SCAN": -1.41, "PBEsol": -1.42, "RPBE": -1.29}, "agreement": "The methods agree on the sign. In r²SCAN, PBEsol and RPBE that flux has a lower activation energy along the interface. They span 0.13 eV, or 9% of the largest."}, "log10_rates": {"about": "The common logarithm of (kT/h) exp(−E/kT), per second, with that activation energy as E. The prefactor is assumed, and entropies and correlation are left out, so it may be off by a few powers of ten.", "at_100_C": {"easiest direction": {"r²SCAN": -39.6, "PBEsol": -43.3, "RPBE": -36.5, "spread": 6.8}, "perfect crystal": {"r²SCAN": -56.0, "PBEsol": -59.5, "RPBE": -51.3, "spread": 8.2}}, "at_400_C": {"easiest direction": {"r²SCAN": -16.0, "PBEsol": -18.0, "RPBE": -14.3, "spread": 3.7}, "perfect crystal": {"r²SCAN": -25.0, "PBEsol": -27.0, "RPBE": -22.4, "spread": 4.6}}}}, "structures": {"of": "Ta in place of Ru, with one Ru vacancy, at the interface, relaxed in r²SCAN", "cell_A": [[10.8172, 0.0, 0.0], [-5.4086, 9.368, 0.0], [-5.4086, 3.1227, 23.8692]], "interface_at_z_A": 11.93, "symbols": "N N N N N N N N N N N N N Ta Ta Ta Ta Ta Ta Ta Ta Ta Ta Ta Ta Ta Ru Ru Ru Ru Ru Ru Ru Ru Ru Ru Ru Ru Ru Ru Ru Ru Ta Ta Ta Ta Ta Ta Ta Ta Ta Ta Ta Ta Ta N N N N N N N N N N N N N Ta Ta Ta Ta Ta Ta Ta Ta Ta Ta Ta Ta Ta N N N N N N N N N N N N N Ta Ta Ta Ta Ta Ta Ta Ta Ta Ta Ta Ta Ta Ru Ru Ru Ru Ru Ru Ru Ru Ru Ru Ru Ru Ru Ru Ru Ru Ru Ru Ru Ru Ru Ru Ru Ru Ru Ru Ru Ru Ru Ru Ru Ru Ru Ru Ru Ru Ru Ru Ru Ru Ru Ru Ru Ru Ru Ru Ru Ru Ru Ru Ru Ru Ru Ru Ru Ru Ru Ru Ru Ru Ru Ru Ru Ru Ru Ru Ru Ru Ru Ru Ru Ru Ru Ru Ru Ru Ru Ru Ta", "lowest_form_A": [[-4.16, 4.31, 20.25], [-6.24, 6.51, 20.22], [3.75, 3.62, 20.25], [2.49, 8.67, 20.22], [1.67, 5.8, 20.26], [0.85, 2.87, 20.22], [0.4, 10.81, 20.25], [-0.45, 7.92, 20.26], [-1.23, 5.02, 20.26], [-7.48, 11.51, 20.22], [-2.53, 10.08, 20.22], [-3.35, 7.19, 20.22], [-5.41, 9.37, 20.2], [-2.44, 3.79, 21.71], [-4.62, 5.99, 21.71], [5.4, 3.12, 21.71], [-6.66, 8.22, 21.67], [3.34, 5.36, 21.71], [-2.89, 11.74, 21.71], [-8.73, 10.37, 21.71], [1.23, 7.56, 21.71], [0.52, 4.52, 21.71], [-5.78, 11.02, 21.67], [-0.91, 9.58, 21.71], [-1.76, 6.65, 21.71], [-3.8, 8.86, 21.67], [-4.06, 8.63, 0.07], [-0.05, 1.54, 0.07], [-1.35, 3.87, 0.1], [-2.65, 6.15, 0.1], [-1.39, 8.6, 0.1], [2.66, 1.69, 0.11], [1.4, 4.0, 0.1], [-0.0, 6.24, 0.09], [1.24, 8.59, 0.1], [5.3, 1.58, 0.25], [4.12, 3.98, 0.25], [2.72, 6.27, 0.1], [4.09, 8.56, 0.07], [8.02, 1.46, 0.11], [6.79, 3.8, 0.25], [5.54, 6.21, 0.11], [-2.43, 3.76, 13.09], [-4.59, 5.96, 13.07], [5.42, 3.07, 13.1], [-6.65, 8.18, 13.09], [3.38, 5.29, 13.1], [2.54, 2.31, 13.08], [2.11, 10.32, 13.05], [1.25, 7.4, 12.9], [0.54, 4.44, 13.09], [-5.76, 10.98, 13.1], [-0.89, 9.5, 13.04], [-1.7, 6.59, 13.07], [-3.77, 8.81, 13.09], [-4.14, 4.27, 14.54], [4.6, 6.47, 14.56], [3.76, 3.56, 14.55], [2.48, 8.61, 14.49], [1.69, 5.73, 14.51], [0.87, 2.82, 14.58], [0.41, 10.75, 14.52], [-0.41, 7.85, 14.47], [-1.2, 4.97, 14.54], [-2.06, 2.1, 14.56], [-2.5, 10.03, 14.56], [-3.33, 7.15, 14.55], [-5.4, 9.33, 14.58], [-2.48, 3.8, 15.96], [-4.56, 5.97, 15.95], [5.42, 3.08, 15.96], [-6.66, 8.14, 15.95], [3.34, 5.26, 15.96], [2.51, 2.36, 15.96], [2.08, 10.29, 15.94], [1.25, 7.41, 15.9], [0.44, 4.53, 15.96], [-5.81, 11.01, 15.96], [-0.83, 9.56, 15.94], [-1.65, 6.68, 15.94], [-3.74, 8.84, 15.96], [-4.15, 4.29, 17.39], [-6.23, 6.46, 17.39], [3.75, 3.58, 17.4], [2.48, 8.62, 17.37], [1.67, 5.75, 17.38], [0.84, 2.86, 17.39], [0.41, 10.78, 17.39], [-0.41, 7.89, 17.37], [-1.24, 5.01, 17.39], [-7.49, 11.5, 17.39], [-2.49, 10.06, 17.39], [-3.32, 7.17, 17.39], [-5.4, 9.34, 17.39], [-2.49, 3.82, 18.83], [-4.57, 5.99, 18.82], [5.41, 3.11, 18.83], [-6.66, 8.16, 18.81], [3.33, 5.28, 18.83], [-2.91, 11.76, 18.83], [-8.74, 10.31, 18.82], [1.24, 7.44, 18.82], [0.43, 4.56, 18.83], [-5.82, 11.04, 18.82], [-0.84, 9.59, 18.82], [-1.66, 6.7, 18.83], [-3.74, 8.87, 18.81], [-5.42, 9.39, 2.25], [-1.39, 2.33, 2.26], [-2.71, 4.69, 2.28], [-4.05, 7.07, 2.27], [-2.74, 9.43, 2.26], [1.31, 2.38, 2.26], [-0.01, 4.7, 2.22], [-1.37, 7.05, 2.22], [-0.04, 9.39, 2.27], [4.01, 2.39, 2.32], [2.7, 4.73, 2.27], [1.34, 7.04, 2.23], [2.7, 9.36, 2.27], [6.74, 2.32, 2.33], [5.44, 4.73, 2.32], [4.09, 7.04, 2.25], [4.05, 8.62, 4.38], [8.1, 1.58, 4.41], [6.76, 3.94, 4.4], [5.4, 6.3, 4.39], [-4.07, 8.63, 4.39], [-0.02, 1.59, 4.37], [-1.37, 3.94, 4.37], [-2.71, 6.28, 4.37], [-1.38, 8.63, 4.39], [2.66, 1.61, 4.39], [1.33, 3.95, 4.38], [-0.02, 6.28, 4.35], [1.32, 8.61, 4.36], [5.37, 1.59, 4.4], [4.04, 3.96, 4.41], [2.69, 6.29, 4.37], [2.68, 9.4, 6.53], [6.72, 2.41, 6.53], [5.38, 4.75, 6.55], [4.04, 7.07, 6.54], [-5.44, 9.42, 6.54], [-1.37, 2.4, 6.53], [-2.73, 4.75, 6.55], [-4.07, 7.1, 6.56], [-2.73, 9.45, 6.55], [1.31, 2.41, 6.55], [-0.04, 4.74, 6.52], [-1.37, 7.1, 6.53], [-0.01, 9.44, 6.53], [4.02, 2.4, 6.55], [2.66, 4.75, 6.55], [1.33, 7.07, 6.51], [4.08, 8.61, 8.68], [6.72, 4.01, 8.67], [5.42, 6.32, 8.68], [-4.08, 8.68, 8.67], [-0.03, 1.61, 8.67], [-1.41, 3.99, 8.67], [-2.71, 6.35, 8.65], [-1.36, 8.72, 8.65], [2.64, 1.67, 8.67], [1.26, 3.98, 8.66], [0.01, 6.34, 8.61], [1.3, 8.58, 8.62], [5.35, 1.66, 8.68], [4.0, 3.99, 8.67], [2.64, 6.35, 8.68], [2.66, 9.17, 10.84], [6.69, 2.5, 10.9], [5.38, 4.73, 10.82], [4.04, 6.99, 10.82], [-5.41, 9.44, 10.84], [-1.46, 2.38, 10.87], [-2.81, 4.8, 10.8], [-3.94, 7.16, 10.84], [-2.72, 9.56, 10.82], [1.21, 2.47, 10.84], [-0.17, 4.89, 10.75], [-1.2, 7.26, 10.72], [0.14, 9.47, 10.76], [4.01, 2.5, 10.83], [2.57, 4.78, 10.81], [8.06, 1.6, 8.72]], "top_of_the_easiest_route_A": [[-4.16, 4.31, 20.25], [-6.24, 6.51, 20.22], [3.75, 3.62, 20.25], [2.49, 8.67, 20.22], [1.67, 5.8, 20.26], [0.85, 2.87, 20.22], [0.4, 10.81, 20.25], [-0.45, 7.92, 20.26], [-1.23, 5.02, 20.26], [-7.48, 11.51, 20.22], [-2.53, 10.08, 20.22], [-3.35, 7.19, 20.22], [-5.41, 9.37, 20.2], [-2.44, 3.79, 21.71], [-4.62, 5.99, 21.71], [5.4, 3.12, 21.71], [-6.66, 8.22, 21.67], [3.34, 5.36, 21.71], [-2.89, 11.74, 21.71], [-8.73, 10.37, 21.71], [1.23, 7.56, 21.71], [0.52, 4.52, 21.71], [-5.78, 11.02, 21.67], [-0.91, 9.58, 21.71], [-1.76, 6.65, 21.71], [-3.8, 8.86, 21.67], [-4.06, 8.63, 0.07], [-0.05, 1.54, 0.07], [-1.35, 3.87, 0.1], [-2.65, 6.15, 0.1], [-1.39, 8.6, 0.1], [2.66, 1.69, 0.11], [1.4, 4.0, 0.1], [-0.0, 6.24, 0.09], [1.24, 8.59, 0.1], [5.3, 1.58, 0.25], [4.12, 3.98, 0.25], [2.72, 6.27, 0.1], [4.09, 8.56, 0.07], [8.02, 1.46, 0.11], [6.79, 3.8, 0.25], [5.54, 6.21, 0.11], [-2.43, 3.8, 13.08], [-4.66, 6.01, 13.02], [5.41, 3.2, 13.03], [-6.68, 8.25, 13.1], [3.23, 5.38, 13.13], [2.52, 2.42, 13.07], [2.09, 10.36, 13.06], [1.17, 7.55, 13.03], [0.48, 4.57, 13.1], [-5.77, 11.03, 13.09], [-0.91, 9.6, 13.07], [-1.77, 6.68, 13.09], [-3.79, 8.88, 13.1], [-4.16, 4.32, 14.52], [4.54, 6.52, 14.56], [3.73, 3.64, 14.54], [2.46, 8.68, 14.55], [1.62, 5.82, 14.57], [0.85, 2.88, 14.56], [0.38, 10.83, 14.5], [-0.47, 7.92, 14.53], [-1.24, 5.04, 14.54], [-2.08, 2.15, 14.55], [-2.53, 10.1, 14.55], [-3.39, 7.2, 14.55], [-5.42, 9.38, 14.58], [-2.51, 3.84, 15.95], [-4.6, 6.01, 15.94], [5.39, 3.13, 15.94], [-6.68, 8.18, 15.96], [3.31, 5.3, 15.97], [2.49, 2.42, 15.96], [2.05, 10.34, 15.95], [1.22, 7.47, 15.95], [0.4, 4.58, 15.97], [-5.83, 11.06, 15.96], [-0.86, 9.62, 15.95], [-1.69, 6.72, 15.96], [-3.77, 8.89, 15.96], [-4.17, 4.32, 17.38], [-6.25, 6.49, 17.39], [3.74, 3.61, 17.39], [2.47, 8.66, 17.39], [1.65, 5.78, 17.4], [0.83, 2.89, 17.39], [0.4, 10.82, 17.38], [-0.44, 7.93, 17.39], [-1.26, 5.05, 17.4], [-7.5, 11.53, 17.39], [-2.51, 10.1, 17.39], [-3.34, 7.2, 17.39], [-5.42, 9.37, 17.39], [-2.5, 3.84, 18.83], [-4.58, 6.0, 18.82], [5.4, 3.12, 18.83], [-6.67, 8.17, 18.81], [3.32, 5.3, 18.83], [-2.92, 11.78, 18.83], [-8.75, 10.33, 18.82], [1.23, 7.46, 18.83], [0.42, 4.57, 18.84], [-5.83, 11.05, 18.81], [-0.85, 9.61, 18.83], [-1.68, 6.72, 18.83], [-3.76, 8.88, 18.81], [-5.4, 9.36, 2.24], [-1.38, 2.3, 2.25], [-2.69, 4.66, 2.28], [-4.03, 7.04, 2.27], [-2.72, 9.4, 2.26], [1.33, 2.35, 2.26], [0.0, 4.67, 2.22], [-1.35, 7.02, 2.22], [-0.02, 9.35, 2.27], [4.02, 2.36, 2.32], [2.72, 4.7, 2.28], [1.36, 7.02, 2.23], [2.72, 9.33, 2.26], [6.76, 2.29, 2.32], [5.45, 4.69, 2.33], [4.11, 7.02, 2.24], [4.08, 8.57, 4.38], [8.14, 1.52, 4.37], [6.78, 3.88, 4.41], [5.44, 6.26, 4.38], [-4.04, 8.58, 4.39], [0.01, 1.55, 4.38], [-1.34, 3.88, 4.36], [-2.69, 6.24, 4.37], [-1.35, 8.57, 4.37], [2.69, 1.55, 4.39], [1.35, 3.9, 4.37], [0.02, 6.23, 4.36], [1.36, 8.56, 4.36], [5.41, 1.53, 4.39], [4.06, 3.9, 4.39], [2.73, 6.24, 4.38], [2.73, 9.33, 6.54], [6.79, 2.31, 6.52], [5.42, 4.68, 6.5], [4.1, 7.0, 6.52], [-5.39, 9.36, 6.54], [-1.35, 2.31, 6.53], [-2.69, 4.68, 6.52], [-4.02, 7.01, 6.56], [-2.68, 9.36, 6.54], [1.35, 2.34, 6.56], [0.01, 4.66, 6.52], [-1.31, 7.01, 6.52], [0.03, 9.34, 6.52], [4.07, 2.3, 6.51], [2.71, 4.67, 6.52], [1.39, 6.98, 6.54], [4.11, 8.56, 8.67], [8.14, 1.47, 8.65], [5.5, 6.22, 8.68], [-4.02, 8.6, 8.66], [0.01, 1.55, 8.65], [-1.38, 3.84, 8.61], [-2.61, 6.31, 8.67], [-1.31, 8.6, 8.64], [2.7, 1.57, 8.67], [1.36, 3.94, 8.7], [0.05, 6.2, 8.64], [1.41, 8.49, 8.61], [5.45, 1.5, 8.64], [4.04, 3.82, 8.56], [2.84, 6.19, 8.66], [2.72, 9.16, 10.82], [6.79, 2.32, 10.92], [4.0, 4.62, 10.93], [4.27, 7.05, 10.83], [-5.35, 9.43, 10.84], [-1.44, 2.27, 10.79], [-2.93, 4.79, 10.82], [-3.84, 7.14, 10.85], [-2.66, 9.46, 10.82], [1.3, 2.45, 10.84], [-0.36, 4.67, 10.76], [-1.03, 7.17, 10.78], [0.16, 9.36, 10.75], [4.18, 2.16, 10.78], [1.63, 6.24, 10.93], [6.73, 3.89, 8.72]]}, "notes_on_the_results": {"doubts": ["For Ta in place of Ru, with one Ru vacancy, at the interface: the host can rebuild around it into a structure that is 0.34 eV lower in r²SCAN, at the relaxations' settings. That was set aside, so its forms here are only metastable, and a route through rebuilt ones might have a lower top."]}, "run_times": ["search for forms and paths on the learned potential PET-MAD, 17 runs (95 to 187 atoms): 2 to 4,770 s each on 8 vCPUs (AMD EPYC, Intel Xeon).", "search for forms and paths on the learned potential PET-MAD, 2 runs (186 to 188 atoms): 3,976 to 7,830 s each on 16 vCPUs (AMD EPYC, Intel Xeon).", "force constants on the learned potential PET-MAD, from which DFT's optimiser starts, 18 runs (186 to 187 atoms): 52 to 243 s each on 8 vCPUs (AMD EPYC, Intel Xeon).", "r²SCAN relaxations of forms, paths and saddles in the DFT code, 21 runs (186 to 187 atoms): 22 to 198 s each on one H100.", "r²SCAN single point, with a search for lower electronic states, in the DFT code, 11 runs (186 to 187 atoms): 91 to 100 s each on one H100.", "PBEsol stresses of the perfect crystal, for its lattice, in the DFT code (2 atoms): 13 s on 16 vCPUs (AMD EPYC).", "PBEsol single point, with a search for lower electronic states, in the DFT code, 6 runs (186 to 187 atoms): 46 to 51 s each on one H100.", "RPBE stresses of the perfect crystal, for its lattice, in the DFT code (2 atoms): 13 s on 16 vCPUs (AMD EPYC).", "RPBE single point, with a search for lower electronic states, in the DFT code, 6 runs (186 to 187 atoms): 50 to 60 s each on one H100.", "r²SCAN single point, with a search for lower electronic states, in the DFT code (187 atoms): 1,473 s on 16 vCPUs (AMD EPYC).", "PBEsol single point, with a search for lower electronic states, in the DFT code (187 atoms): 732 s on 16 vCPUs (AMD EPYC).", "RPBE single point, with a search for lower electronic states, in the DFT code (187 atoms): 867 s on 16 vCPUs (AMD EPYC).", "r²SCAN relaxations of forms, paths and saddles in the DFT code, 10 runs (95 to 96 atoms): 259 to 1,581 s each on 8 vCPUs (AMD EPYC, Intel Xeon).", "r²SCAN single point, with a search for lower electronic states, in the DFT code, 10 runs (95 to 96 atoms): 584 to 1,630 s each on 8 vCPUs (AMD EPYC, AMD EPYC 9755, Intel Xeon).", "PBEsol single point, with a search for lower electronic states, in the DFT code, 6 runs (95 to 96 atoms): 355 to 808 s each on 8 vCPUs (AMD EPYC, AMD EPYC 9755).", "RPBE single point, with a search for lower electronic states, in the DFT code, 6 runs (95 to 96 atoms): 338 to 852 s each on 8 vCPUs (AMD EPYC, AMD EPYC 9755)."]}